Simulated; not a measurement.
{"series": "On the (111) face of a bixbyite oxide, a metal atom takes 3 Cl and then 2 NH₃", "what_changes": "the compound", "about": "These values are gathered from the members' own records, and the series may have further members that aren't given here. A pair of members is compared in the methods that have both. The methods disagree on it if two put it in opposite orders, each by more than any stated margin, and it's otherwise too close to tell if one is within that margin. Signs are counted likewise. A percentage is null where the mean size is within the margin. Agreement between methods doesn't show that they're right.", "quantities": [{"quantity": "the energy to take up the last ligand, in eV", "methods_and_checks": ["A model of a step in thermal atomic layer etching. Materials and reagents are varied systematically, so this pair needn't be a known or workable etch. Each value is the energy of its equation's right side less the left, so a large positive one is a very unfavourable step. What isn't in square brackets is a gas. Each gas is the one written molecule, though some would condense or form dimers, as those of Al and Ga do strongly. Plane-wave PAW DFT, with no zero-point terms. Learned potentials proposed the structures, r²SCAN+rVV10 converged them, and any other method is a single point on those. RPBE has no dispersion term, so can put a state that dispersion binds, as it does a large adsorbed molecule, far too high. This sort of step hasn't been checked against measurements on surfaces. With two or more ligands on the atom, one search alone can miss a far lower form. "], "members": [{"member": "In₂O₃", "note": "[In with 3 Cl and 1 NH₃, 3 H] + NH₃ → [In with 3 Cl and 2 NH₃, 3 H]. With 3 Cl and 1 NH₃, 1 Cl lies under the surface, and no way there was calculated. So that state's energy isn't that of binding on top. With 3 Cl and 1 NH₃, 2 of the surface's own O have changed site. That state's energy includes this, on which the methods can differ much. With 3 Cl and 2 NH₃, the In atom has moved 4.7 Å from its site, and is already partly removed. By a learned potential, the surface with 3 Cl and 1 NH₃ on its In atom and 3 H on its O atoms is metastable by about 0.5 eV. Its own record lists a doubt.", "r²SCAN+rVV10": -0.73, "HSE06-D3(BJ)": -0.84, "rev-vdW-DF2": -0.8, "ωB97M-V": -0.53}, {"member": "Y₂O₃", "note": "[Y with 3 Cl and 1 NH₃, 3 H] + NH₃ → [Y with 3 Cl and 2 NH₃, 3 H]. With 3 Cl and 1 NH₃, 1 Cl lies under the surface, and no way there was calculated. So that state's energy isn't that of binding on top. With 3 Cl and 1 NH₃, 2 of the surface's own O have changed site. That state's energy includes this, on which the methods can differ much. With 3 Cl and 2 NH₃, 1 Cl lies under the surface, and no way there was calculated. So that state's energy isn't that of binding on top. With 3 Cl and 2 NH₃, 2 of the surface's own O have changed site. That state's energy includes this, on which the methods can differ much. By a learned potential, the surface with 3 Cl and 2 NH₃ on its Y atom and 3 H on its O atoms is metastable by about 1.9 eV.", "r²SCAN+rVV10": -0.45, "HSE06-D3(BJ)": -0.41, "rev-vdW-DF2": -0.38, "RPBE": 0.04, "ωB97M-V": -0.45}]}, {"quantity": "the energy for the atom to leave with its ligands, in eV", "methods_and_checks": ["A model of a step in thermal atomic layer etching. Materials and reagents are varied systematically, so this pair needn't be a known or workable etch. Each value is the energy of its equation's right side less the left, so a large positive one is a very unfavourable step. What isn't in square brackets is a gas. Each gas is the one written molecule, though some would condense or form dimers, as those of Al and Ga do strongly. Plane-wave PAW DFT, with no zero-point terms. Learned potentials proposed the structures, r²SCAN+rVV10 converged them, and any other method is a single point on those. RPBE has no dispersion term, so can put a state that dispersion binds, as it does a large adsorbed molecule, far too high. This sort of step hasn't been checked against measurements on surfaces. With two or more ligands on the atom, one search alone can miss a far lower form. "], "members": [{"member": "In₂O₃", "note": "[In with 3 Cl and 2 NH₃, 3 H] → [vacancy, 3 H] + InCl₃(NH₃)₂. With 3 Cl and 2 NH₃, the In atom has moved 4.7 Å from its site, and is already partly removed. Its own record lists a doubt.", "r²SCAN+rVV10": 3.31, "HSE06-D3(BJ)": 3.35, "rev-vdW-DF2": 2.77, "RPBE": 1.13, "ωB97M-V": 3.29}, {"member": "Y₂O₃", "note": "[Y with 3 Cl and 2 NH₃, 3 H] → [vacancy, 3 H] + YCl₃(NH₃)₂. With 3 Cl and 2 NH₃, 1 Cl lies under the surface, and no way there was calculated. So that state's energy isn't that of binding on top. With 3 Cl and 2 NH₃, 2 of the surface's own O have changed site. That state's energy includes this, on which the methods can differ much. By a learned potential, the surface with 3 Cl and 2 NH₃ on its Y atom and 3 H on its O atoms is metastable by about 1.9 eV.", "r²SCAN+rVV10": 5.84, "HSE06-D3(BJ)": 5.91, "rev-vdW-DF2": 5.2, "RPBE": 2.98, "ωB97M-V": 6.22}], "agreement": {"margin": 0.03, "all methods but RPBE": {"on_each_member's_sign": {"agree": 2, "disagree": 0}, "on_each_pair's_order": {"agree": 1, "disagree": 0}}, "all methods": {"on_each_member's_sign": {"agree": 2, "disagree": 0}, "on_each_pair's_order": {"agree": 1, "disagree": 0}}, "HSE06-D3(BJ) against r²SCAN+rVV10": {"on_each_member's_sign": {"agree": 2, "disagree": 0}, "on_each_pair's_order": {"agree": 1, "disagree": 0}, "mean_difference": 0.055, "mean_absolute_difference_as_percent_of_the_mean_size": 1.2, "mean_absolute_difference_in_changes_between_members_as_percent_of_their_mean_size": 1.2}, "rev-vdW-DF2 against r²SCAN+rVV10": {"on_each_member's_sign": {"agree": 2, "disagree": 0}, "on_each_pair's_order": {"agree": 1, "disagree": 0}, "mean_difference": -0.59, "mean_absolute_difference_as_percent_of_the_mean_size": 12.9, "mean_absolute_difference_in_changes_between_members_as_percent_of_their_mean_size": 4.0}, "ωB97M-V against r²SCAN+rVV10": {"on_each_member's_sign": {"agree": 2, "disagree": 0}, "on_each_pair's_order": {"agree": 1, "disagree": 0}, "mean_difference": 0.18, "mean_absolute_difference_as_percent_of_the_mean_size": 4.4, "mean_absolute_difference_in_changes_between_members_as_percent_of_their_mean_size": 15.8}, "RPBE against r²SCAN+rVV10": {"on_each_member's_sign": {"agree": 2, "disagree": 0}, "on_each_pair's_order": {"agree": 1, "disagree": 0}, "mean_difference": -2.52, "mean_absolute_difference_as_percent_of_the_mean_size": 55.1, "mean_absolute_difference_in_changes_between_members_as_percent_of_their_mean_size": 26.9}}}, {"quantity": "the energy of the whole removal from this site, in eV", "methods_and_checks": ["A model of a step in thermal atomic layer etching. Materials and reagents are varied systematically, so this pair needn't be a known or workable etch. Each value is the energy of its equation's right side less the left, so a large positive one is a very unfavourable step. What isn't in square brackets is a gas. Each gas is the one written molecule, though some would condense or form dimers, as those of Al and Ga do strongly. Plane-wave PAW DFT, with no zero-point terms. Learned potentials proposed the structures, r²SCAN+rVV10 converged them, and any other method is a single point on those. RPBE has no dispersion term, so can put a state that dispersion binds, as it does a large adsorbed molecule, far too high. This sort of step hasn't been checked against measurements on surfaces. With two or more ligands on the atom, one search alone can miss a far lower form. "], "members": [{"member": "In₂O₃", "note": "[surface] + 3 HCl + 2 NH₃ → [vacancy, 3 H] + InCl₃(NH₃)₂. Its own record lists a doubt.", "r²SCAN+rVV10": -3.65, "HSE06-D3(BJ)": -3.65, "rev-vdW-DF2": -3.31, "RPBE": -3.1, "ωB97M-V": -3.59}, {"member": "Y₂O₃", "note": "[surface] + 3 HCl + 2 NH₃ → [vacancy, 3 H] + YCl₃(NH₃)₂.", "r²SCAN+rVV10": -2.97, "HSE06-D3(BJ)": -2.9, "rev-vdW-DF2": -2.68, "RPBE": -2.82, "ωB97M-V": -2.84}], "agreement": {"margin": 0.03, "all methods but RPBE": {"on_each_member's_sign": {"agree": 2, "disagree": 0}, "on_each_pair's_order": {"agree": 1, "disagree": 0}}, "all methods": {"on_each_member's_sign": {"agree": 2, "disagree": 0}, "on_each_pair's_order": {"agree": 1, "disagree": 0}}, "HSE06-D3(BJ) against r²SCAN+rVV10": {"on_each_member's_sign": {"agree": 2, "disagree": 0}, "on_each_pair's_order": {"agree": 1, "disagree": 0}, "mean_difference": 0.035, "mean_absolute_difference_as_percent_of_the_mean_size": 1.1, "mean_absolute_difference_in_changes_between_members_as_percent_of_their_mean_size": 10.3}, "rev-vdW-DF2 against r²SCAN+rVV10": {"on_each_member's_sign": {"agree": 2, "disagree": 0}, "on_each_pair's_order": {"agree": 1, "disagree": 0}, "mean_difference": 0.315, "mean_absolute_difference_as_percent_of_the_mean_size": 9.5, "mean_absolute_difference_in_changes_between_members_as_percent_of_their_mean_size": 7.4}, "ωB97M-V against r²SCAN+rVV10": {"on_each_member's_sign": {"agree": 2, "disagree": 0}, "on_each_pair's_order": {"agree": 1, "disagree": 0}, "mean_difference": 0.095, "mean_absolute_difference_as_percent_of_the_mean_size": 2.9, "mean_absolute_difference_in_changes_between_members_as_percent_of_their_mean_size": 10.3}, "RPBE against r²SCAN+rVV10": {"on_each_member's_sign": {"agree": 2, "disagree": 0}, "on_each_pair's_order": {"agree": 1, "disagree": 0}, "mean_difference": 0.35, "mean_absolute_difference_as_percent_of_the_mean_size": 10.6, "mean_absolute_difference_in_changes_between_members_as_percent_of_their_mean_size": 58.8}}}, {"quantity": "the energy of the whole removal from the bulk crystal, in eV", "methods_and_checks": ["A model of a step in thermal atomic layer etching. Materials and reagents are varied systematically, so this pair needn't be a known or workable etch. Each value is the energy of its equation's right side less the left, so a large positive one is a very unfavourable step. What isn't in square brackets is a gas. Each gas is the one written molecule, though some would condense or form dimers, as those of Al and Ga do strongly. Plane-wave PAW DFT, with no zero-point terms. Learned potentials proposed the structures, r²SCAN+rVV10 converged them, and any other method is a single point on those. RPBE has no dispersion term, so can put a state that dispersion binds, as it does a large adsorbed molecule, far too high. This sort of step hasn't been checked against measurements on surfaces. With two or more ligands on the atom, one search alone can miss a far lower form. "], "members": [{"member": "In₂O₃", "note": "[In's share of the crystal] + 3 HCl + 2 NH₃ → InCl₃(NH₃)₂ + 1.5 H₂O. Its own record lists a doubt.", "r²SCAN+rVV10": -2.41, "HSE06-D3(BJ)": -2.51, "rev-vdW-DF2": -2.39, "RPBE": -2.78, "ωB97M-V": -2.41}, {"member": "Y₂O₃", "note": "[Y's share of the crystal] + 3 HCl + 2 NH₃ → YCl₃(NH₃)₂ + 1.5 H₂O.", "r²SCAN+rVV10": -1.56, "HSE06-D3(BJ)": -1.5, "rev-vdW-DF2": -1.43, "RPBE": -1.94, "ωB97M-V": -1.46}], "agreement": {"margin": 0.03, "all methods but RPBE": {"on_each_member's_sign": {"agree": 2, "disagree": 0}, "on_each_pair's_order": {"agree": 1, "disagree": 0}}, "all methods": {"on_each_member's_sign": {"agree": 2, "disagree": 0}, "on_each_pair's_order": {"agree": 1, "disagree": 0}}, "HSE06-D3(BJ) against r²SCAN+rVV10": {"on_each_member's_sign": {"agree": 2, "disagree": 0}, "on_each_pair's_order": {"agree": 1, "disagree": 0}, "mean_difference": -0.02, "mean_absolute_difference_as_percent_of_the_mean_size": 4.0, "mean_absolute_difference_in_changes_between_members_as_percent_of_their_mean_size": 18.8}, "rev-vdW-DF2 against r²SCAN+rVV10": {"on_each_member's_sign": {"agree": 2, "disagree": 0}, "on_each_pair's_order": {"agree": 1, "disagree": 0}, "mean_difference": 0.075, "mean_absolute_difference_as_percent_of_the_mean_size": 3.8, "mean_absolute_difference_in_changes_between_members_as_percent_of_their_mean_size": 12.9}, "ωB97M-V against r²SCAN+rVV10": {"on_each_member's_sign": {"agree": 2, "disagree": 0}, "on_each_pair's_order": {"agree": 1, "disagree": 0}, "mean_difference": 0.05, "mean_absolute_difference_as_percent_of_the_mean_size": 2.5, "mean_absolute_difference_in_changes_between_members_as_percent_of_their_mean_size": 11.8}, "RPBE against r²SCAN+rVV10": {"on_each_member's_sign": {"agree": 2, "disagree": 0}, "on_each_pair's_order": {"agree": 1, "disagree": 0}, "mean_difference": -0.375, "mean_absolute_difference_as_percent_of_the_mean_size": 18.9, "mean_absolute_difference_in_changes_between_members_as_percent_of_their_mean_size": 1.2}}}]}